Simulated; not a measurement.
{"formula": "RbRaVS4", "space_group": "P2_1/m", "property": "Bader charges", "method": {"name": "r²SCAN+rVV10, with Bader's analysis of the density", "program": "our DFT code", "known_error": "In our tests on over 100 crystals, our DFT code's and VASP's mean charges of an element differed by 0.01 e in the median, and by about 0.3 e at most, in perchlorates, where our DFT code's match a calculation with all the electrons."}, "notes": ["Sites are numbered by element in the order of the structure's list, and are given only where an element's atoms differ by 0.05 e or more.", "A Bader charge is not an oxidation state: in a salt it's usually smaller, and in an alloy it also counts how the atoms share the space.", "Our own script averages the atoms' charges, and gives any maximum of the density on a bond between two like atoms of a non-metal or metalloid to those atoms.", "The values leave out spin–orbit coupling.", "The remaining notes are on the crystal's structure and ground state.", "Nearly all the compounds of Ra from which the hull is built are copies of like elements' compounds, so a missing competing phase is likelier than usual.", "The gap in r²SCAN+rVV10 is typically 20 to 30% too narrow, by our tests."], "structure": {"cell": {"a": 6.777, "b": 6.811, "c": 9.354, "beta": 108.96}, "sites": [["Rb", "2e", 0.1686, 0.25, 0.4115], ["Ra", "2e", 0.2804, 0.25, 0.9687], ["V", "2e", 0.6739, 0.25, 0.7796], ["S", "2e", 0.829, 0.25, 0.0247], ["S", "2e", 0.8935, 0.25, 0.66], ["S", "4f", 0.5239, 0.0009, 0.2757]], "relaxed_in": "r²SCAN+rVV10", "starting_structure": "a guess, made by putting other elements into another crystal's structure, with its cell estimated from like compounds, by learned potentials and a fit to DFT's volumes"}, "values": {"mean_charges_e": {"Rb": 0.84, "Ra": 1.53, "V": 1.6, "S": -0.99}, "charges_of_unlike_sites_e": {"S1": -1.1, "S2": -0.98, "S3": -0.95}, "mean_basin_volumes_Å3": {"Rb": 28.6, "Ra": 29.9, "V": 9.6, "S": 34.0}}, "ground_state": {"method": "r²SCAN+rVV10", "program": "our DFT code", "energy_above_hull_meV_per_atom": 0, "magnetic_order": "none"}, "run_times": {"this_property": ["Our DFT code, r²SCAN+rVV10 single point with Bader charges (14 atoms, 96 k-points): 23 s on 16 vCPUs (Intel Xeon)."]}}